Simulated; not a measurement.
{"formula": "LaAgAl2Si", "space_group": "I4mm", "property": "orbital make-up of the electronic states", "method": {"name": "r²SCAN, with Löwdin's projections of the states", "program": "our DFT code", "known_error": "In our tests on 61 crystals, our DFT code and VASP agreed within 0.05 eV on a centre and 1 point on a share nine times in ten, but another choice of orbitals often changes a share by 10 to 60% of itself, and typically moves a centre by 0.1 eV, or by 0.3 for an early metal's d and 0.7 for a metal's p."}, "notes": ["Our DFT code projects the states on free atoms' orbitals, made orthogonal by Löwdin's method, and our own script averages over energy, so counts and shares are approximate.", "A shell's centre is the mean energy of the middle 80% of its filled states, over all its element's atoms, and its marks are the means around their 10% and 90% points. Its count includes its share of the bonds, so a formally empty shell has one too.", "Energies are from the Fermi level, and states are counted down to −12 eV, or −17 for La 5d, Al 3p and Si 3p. A shell may have gaps between its marks, so its centre is a mean and needn't be a level. Weight in a distant band can pull a mark far out, and the centre too.", "Densities of states are of both spins, and are converged to about 5%, except beside narrow peaks and in dips. Those at the Fermi level are averaged over about 0.1 eV, so beside a steep edge they take in its tail.", "The rest of the states lies in shells that aren't named, such as most elements' outer s, or in no orbital, as between the atoms. Most metals' empty p shells aren't projected on, so their neighbours' counts and shares take in part of that weight.", "The d shell of La is wide enough to take in part of the neighbours' states, so its weight in the filled states and at the Fermi level can be too high.", "The f shell of La is empty in the free atom, so its count is mixed in from other states, and its weight in the filled states and at the Fermi level depends much on the projection."], "structure": {"cell": {"a": 4.299, "c": 10.912}, "sites": [["La", "2a", 0, 0, 0], ["Ag", "2a", 0, 0, 0.3686], ["Al", "4b", 0, 0.5, 0.2383], ["Si", "2a", 0, 0, 0.5986]], "relaxed_in": "r²SCAN", "starting_structure": "a guess, made by putting other elements into another crystal's structure, and relaxing or resizing it with learned potentials"}, "values": {"filled_shells": {"La 5d": {"electrons_per_atom": 2.3, "centre_eV": -2.63, "lower_mark_eV": -7.2, "upper_mark_eV": -0.4}, "La 4f": {"electrons_per_atom": 0.2, "centre_eV": -1.9, "lower_mark_eV": -5.6, "upper_mark_eV": -0.2}, "Ag 4d": {"electrons_per_atom": 9.7, "centre_eV": -6.22, "lower_mark_eV": -6.9, "upper_mark_eV": -5.2}, "Al 3p": {"electrons_per_atom": 2.1, "centre_eV": -3.7, "lower_mark_eV": -8.3, "upper_mark_eV": -0.9}, "Si 3p": {"electrons_per_atom": 2.9, "centre_eV": -3.48, "lower_mark_eV": -6.7, "upper_mark_eV": -1.2}}, "states_at_the_fermi_level_per_eV_per_atom": 0.35, "mean_states_per_eV_per_atom_in_ranges_from_the_fermi_level": {"−1.5 to 0 eV": 0.36, "−0.3 to 0 eV": 0.36, "0 to 0.3 eV": 0.31, "0 to 1.5 eV": 0.48}, "shares_at_the_fermi_level_percent": {"La 5d": 30, "Al 3p": 21, "Si 3p": 17, "La 4f": 7, "Ag 4d": 3, "the rest": 23}, "states_at_the_fermi_level_per_eV_per_atom_of_its_element": {"La 5d": 0.52, "La 4f": 0.12, "Ag 4d": 0.048, "Al 3p": 0.18, "Si 3p": 0.29}}, "ground_state": {"method": "r²SCAN", "program": "our DFT code", "energy_above_hull_meV_per_atom": 0, "magnetic_order": "none"}, "notes_on_the_results": {"notes": ["Within 1.5 eV of the Fermi level the density of states, per eV and atom and averaged over about 0.1 eV, is highest (0.85) at the upper end of that range. Within 1.5 eV of the Fermi level it is lowest (0.25) at −0.40 eV."]}, "run_times": {"this_property": ["Our DFT code, r²SCAN single point with density of states (5 atoms, 9×9×9 k-mesh, 17×17×17 k-mesh for the density of states): 43 s on 4 vCPUs (AMD EPYC)."]}}